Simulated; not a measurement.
{"property": "nucleation of a metal on a surface: a small cluster, flat against heaped", "metal": "Sb", "atoms": 2, "substrate": "bare RuAl(110)", "series": ["Sb clusters on bare RuAl(110), by the number of atoms", "Clusters of 2 atoms on bare RuAl(110), by the metal", "Clusters of 2 Sb atoms, by the substrate"], "slab": "The slab was cut from the bulk crystal, with 4 atomic layers. The lowest 2 are held at the bulk's places. Its cell has 64 atoms. In r²SCAN+rVV10 this slab is slightly lower with weak magnetic moments, which may be an artefact of the functional.", "method": "Plane-wave PAW DFT, with a dipole correction, a 3×3 k-mesh and 0.15 eV of Gaussian smearing, from which the energies are extrapolated to none. PBEsol (cutoff 420 eV) chose the structures. r²SCAN+rVV10 (450 eV) and RPBE (420 eV) relaxed those again wherever they give a value, with no wider search. All are on r²SCAN+rVV10's lattice. In the DFT code each final energy had a search for lower electronic states with collinear spins, which doesn't try every magnetic order. There is no spin–orbit, zero-point or thermal term, and no vibrations were calculated. The free atom is in each method's lowest state, which needn't be the real atom's.", "search": "The learned potentials PET-MAD-S v1.6.0 and PET-OMat-S v1.0.0 (with D3) and a third one relaxed 350 random, grown and altered starts, and any that split or came within 4.3 Å of its periodic image was dropped. PBEsol at 420 eV on a 2×2 k-mesh shifted off Γ began to relax 8 of their low structures, and went on with 1, of which 1 had the full settings. A potential also chose some of the relaxations' steps, but every structure here ends on DFT's own forces (at most 0.06 eV/Å, or 0.08 in the other relaxed methods).", "definitions": "A cluster is heaped if an atom sits on top of others, or stands over 1.2 Å above one and clearly further from the slab, so an upright one counts. Any other is called flat, and can be tilted, puckered or even three-dimensional. Either may be a saddle. One under which a bond of the slab has parted counts apart, as reacted. Reactions, alloying and defects weren't searched for. But for their difference, the energies are of the lower of flat and heaped, and a positive binding is a gain.", "known_errors": "This method missed our own marks against measurements. In r²SCAN+rVV10, dimers' binding on metals had a median error of 47% (0.09 eV; always guessing the measured median gives 34%), too strong in 6 of 14, with the right sign in 10 of 11 changes over 0.1 eV. Lone atoms' binding, nearly all on metals, had a median error of 26% (0.53 eV; always guessing the measured median gives 15%), too strong in 21 of 26, with the right sign in 48 of 62 changes over 0.1 eV. Whether the flat cluster of six is the lower gave the observed wetting in 50 of 59 pairs, and wrongly said 'wets' in 9 and 'does not wet' in 0, while guessing that metals alone are wetted gets 50. No nitride, silica or passivated face was among these. A search of twice the effort from another seed, on 25 random pairs of this sort, ended over 0.1 eV lower for 8 of 129 structures and as much higher for 1 (by at most 1.2 eV, or 11% of that one's binding against free atoms). It found 6 forms that the first hadn't, and missed 3. With a denser mesh (and a metal one layer thicker) or a wider sheet, the binding per atom of 12 clusters of four against free atoms moved by at most 0.09 eV (2%). Heaped less flat moved by at most 0.11 eV (10% of its mean size), but for one case whose new search missed the lowest heap, by 2.0 eV.", "doubts": ["Some of these results are doubtful; see the notes after them."], "energies_eV": {"binding per atom, against lone adatoms": {"PBEsol": 0.04, "r²SCAN+rVV10": 0.01, "RPBE": 0.02}, "binding of the last atom, against a lone adatom": {"PBEsol": 0.09, "r²SCAN+rVV10": 0.03, "RPBE": 0.04}, "binding per atom, against free atoms": {"PBEsol": 4.65, "r²SCAN+rVV10": 4.36, "RPBE": 3.61}}, "agreement_on_the_sign": {"binding per atom, against lone adatoms": "too close to tell, as a value is within 0.04 eV of zero"}, "forms_not_found": {"heaped": "The potentials' search gave no heaped structure, so DFT tried none."}, "structures_in_PBEsol": {"surface_cell_ang": [[11.91, 0.0], [-5.95, 8.42]], "flat": {"shape": "a line", "raised_atoms": 0, "distances_between_neighbours_ang": [3.34], "each_atom's_nearest_in_the_slab_ang": ["Ru 2.59, Ru 2.59, Al 2.76", "Ru 2.59, Ru 2.59, Al 2.76"], "heights_over_the_clean_slab's_highest_atom_but_H_ang": [2.06, 2.06], "largest_move_of_a_slab_atom_but_H_ang": 0.13, "bader_charge_e": -0.05, "atoms'_Hirshfeld_moments_muB": [0.0, 0.0], "moment_of_the_cell_muB": 0.0, "work_function_eV": 4.69, "binding_within_the_cluster_lifted_off_and_frozen_eV": 1.47, "binding_of_that_frozen_cluster_to_the_slab_eV": 7.82, "distance_to_its_periodic_image_ang": 7.8, "atoms_from_its_middle_ang": ["Sb 0.00 -1.67 0.00", "Sb 0.00 1.67 0.00"], "nearest_slab_atoms_ang": ["Ru -1.56 -2.12 -2.02", "Ru 1.56 2.12 -2.02", "Ru -1.56 2.12 -2.02", "Ru 1.56 -2.12 -2.02", "Al 0.00 0.00 -2.20", "Al 0.00 4.21 -2.05", "Al 0.00 -4.22 -2.05"]}}, "lone_adatom": {"binding_against_the_free_atom_eV": {"PBEsol": 4.6, "r²SCAN+rVV10": 4.35, "RPBE": 3.59}, "in_PBEsol": {"each_atom's_nearest_in_the_slab_ang": ["Ru 2.55, Ru 2.55"], "heights_over_the_clean_slab's_highest_atom_but_H_ang": [2.05], "largest_move_of_a_slab_atom_but_H_ang": 0.11, "bader_charge_e": 0.04, "atoms'_Hirshfeld_moments_muB": [0.0], "moment_of_the_cell_muB": 0.0, "work_function_eV": 4.64}}, "free_atom's_unpaired_electrons": {"PBEsol": 3.0, "r²SCAN+rVV10": 3.0, "RPBE": 3.0}, "clean_slab_in_PBEsol": {"work_function_eV": 4.78}, "notes_on_the_results": {"doubts": ["The program questioned the state or energy of the flat cluster in r²SCAN+rVV10 (unconfirmed_state) and the clean slab in r²SCAN+rVV10 (lower_energy_magnetic_state).", "The clean slab is magnetic in r²SCAN+rVV10, which may be an artefact, and the energies there include whatever of that magnetism the metal quenches."]}, "run_times": ["relaxations with a learned potential, and not DFT, 6 runs (65 to 66 atoms): 1 to 10 s each on one shared H100.", "search for a cluster's structures on the learned potential PET-MAD-S v1.6.0, 2 runs (65 to 66 atoms): 67 to 238 s each on 8 vCPUs (AMD EPYC, Intel Xeon).", "search for a cluster's structures on the learned potential PET-OMat-S v1.0.0, 2 runs (65 to 66 atoms): 85 to 167 s each on 8 vCPUs (AMD EPYC, Intel Xeon).", "PBEsol points of a first look at a cluster, in the DFT code, 5 runs (65 to 66 atoms): 9 to 12 s each on one H100.", "PBEsol points of a first look at a cluster (first steps chosen on PET-MAD-S v1.6.0, corrected to them), in the DFT code, 2 runs (66 atoms): 16 to 17 s each on one H100.", "PBEsol points of a first look at a cluster (first steps chosen on PET-OMat-S v1.0.0, corrected to them), in the DFT code, 5 runs (65 to 66 atoms): 15 to 28 s each on one H100.", "PBEsol points that relax a cluster, with the search for lower states, in the DFT code, 2 runs (65 to 66 atoms): 18 to 19 s each on one H100.", "r²SCAN+rVV10 points that relax a cluster, with the search for lower states, in the DFT code, 2 runs (65 to 66 atoms): 52 to 53 s each on one H100.", "RPBE points that relax a cluster, with the search for lower states, in the DFT code, 2 runs (65 to 66 atoms): 19 to 20 s each on one H100.", "PBEsol single points of a cluster lifted off its slab, with the search for lower states, in the DFT code (2 atoms): 10 s on one H100.", "r²SCAN+rVV10 relaxation of a clean slab (64 atoms): 774 s on 16 vCPUs (AMD EPYC).", "PBEsol relaxation of a clean slab, 2 runs (64 atoms): 38 to 125 s each on 16 vCPUs (AMD EPYC).", "test of whether clusters break a slab's bonds, on the learned potential PET-MAD-S v1.6.0 (68 atoms): 48 s on 4 vCPUs (Intel Xeon).", "test of whether clusters break a slab's bonds, on the learned potential PET-OMat-S v1.0.0 (68 atoms): 41 s on 4 vCPUs (Intel Xeon).", "drawing of a cluster's random starts, 14 runs (65 to 70 atoms): 2 to 4 s each on 4 vCPUs (AMD EPYC, Intel Xeon).", "RPBE relaxation of a clean slab, 2 runs (64 atoms): 53 to 185 s each on 16 vCPUs (AMD EPYC, Intel Xeon).", "PBEsol single point of a clean slab, with the search for lower states, in the DFT code (64 atoms): 132 s on 16 vCPUs (AMD EPYC).", "PBEsol states of a free atom in the DFT code (1 atoms): 12 s on 8 vCPUs (AMD EPYC).", "r²SCAN+rVV10 single point of a clean slab, with the search for lower states, in the DFT code (64 atoms): 672 s on 16 vCPUs (Intel Xeon).", "r²SCAN+rVV10 states of a free atom in the DFT code (1 atoms): 40 s on 8 vCPUs (AMD EPYC).", "RPBE single point of a clean slab, with the search for lower states, in the DFT code (64 atoms): 166 s on 16 vCPUs (Intel Xeon).", "RPBE states of a free atom in the DFT code (1 atoms): 14 s on 8 vCPUs (AMD EPYC)."]}